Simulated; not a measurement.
{"material": "I4/mmm Gd₂BiO₂(101) on Pbca HfO₂(010)", "family": "metals on semiconductors and insulators", "design": {"substrate": "HfO2 Pbca", "film": "Gd2BiO2", "fit": 1}, "method": "One abrupt interface between two stoichiometric slabs in vacuum, at 0 K, with the film strained to the substrate. Each crystal was relaxed beforehand in r²SCAN+rVV10 in VASP. The learned potential PET-MAD ranked its faces and endings, and with D3 chose the arrangement, and but for a ferromagnet set the film's thinning and inner displacements and each slab's far face, which DFT holds as they are. r²SCAN+rVV10 in our DFT code (PAW, 480 eV, dipole correction) relaxed up to 6 Å on each side of the interface, and the same atoms of each slab alone, for up to three pairs of endings. The values are those of the pair with the highest work of separation less what its two cuts cost in the potential. Band edges are those of the unstrained bulk crystals in HSE06, plus any spin–orbit shift from r²SCAN in VASP, lined up by the atoms' potentials in each slab's middle, and followed to the interface along any field there.", "check_against_measurements": {"summary": "The barriers were compared with published measurements on 249 pairs, whatever face was measured and with a pair's two barriers related by its measured gap, and were 0.45 eV off for electrons and 0.53 for holes (root mean square), with the largest misses on wide gaps. Their differences between two substrates under one metal beat predicting none, though for electrons only narrowly without the gaps of over 5 eV, but those between two metals on one substrate didn't: they were 0.44 eV off against 0.38, though 70% of those measured at 0.2 eV or more had the right sign. The works were compared with those of 62 pairs, mostly from liquid drops on ceramics or glass and then raised by 28% (the median by which the solid metals' calculated surface energies exceed their liquids' measured surface tensions), and were 0.76 J/m² too high on average, most of all on nitrides, SiC and diamond, and their differences were worse than predicting none (1.04 against 0.54 J/m²). The dipole is unchecked. Where two metals' barriers were calculated to differ by 0.65 eV or more, the measured difference was typically a third of that, so a ranking of metals is the calculation's, and may not hold in real contacts. The 25 electron barriers that were calculated at 0.6 eV or less, with 1.5 eV or more for holes, were 0.5 eV too low on average. About a fifth of the library was added after this comparison: most of its magnets, ordered alloys and semimetals, every crystal of over 24 atoms, and those with Pr, Nd or a noble gas. Eleven electron barriers with those metals, seven of them Cr's, were then 0.77 eV off, or 0.43 without Cr on BN, which was 2.2 eV too low. Three more were stopped unfinished.", "properties": {"electron barrier": {"bar": "missed, with an error in a change of substrate of 0.63 eV, against a bar of 0.40 and 1.31 for predicting no change", "least_change_taken_as_resolved": "0.65 eV"}, "hole barrier": {"bar": "missed, with an error in a change of substrate of 0.80 eV, against a bar of 0.40 and 1.71 for predicting no change", "least_change_taken_as_resolved": "0.8 eV"}}, "failed": {"a barrier's change between two metals on one substrate": "an error of 0.44 eV, against a bar of 0.40 and 0.38 for predicting no change", "work of separation": "an error in a change of 1.04 J/m², against a bar of 0.45 and 0.54 for predicting no change"}}, "warnings": ["The 4f electrons of Gd are held in the core, as for a trivalent atom.", "Nothing tests whether the two crystals would react, or whether this interface could be grown. Other faces, endings or oxygen contents can give very different values."], "caution": "Some of these results are doubtful; see the notes after them.", "substrate": {"formula": "HfO2", "space_group": "Pbca", "lattice_lengths_A": [5.037, 9.968, 5.214], "face": "(010)", "cells_in_the_ending": 1, "outer_planes_before_relaxing": "O₂, Hf₂ at 0.9 Å, O₂ at 1.8 Å, O₂ at 2.3 Å", "hse06_gap_eV": 6.01, "spin_orbit_coupling_included": true, "bare_ionisation_energy_eV": 8.65, "bare_electron_affinity_eV": 2.64}, "film": {"formula": "Gd2BiO2", "space_group": "I4/mmm", "lattice_lengths_A": [3.882, 3.882, 13.511], "face": "(101)", "cells_in_the_ending": 1, "outer_planes_before_relaxing": "O, Gd at 0.3 Å, Gd at 1.6 Å, O at 1.9 Å", "bare_work_function_eV": 1.99}, "fit": "3 cells of Gd₂BiO₂(101) on 3 of HfO₂(010), with [11-1] along [10-1], in 78.8 Å² and 204 atoms; the film is strained by −0.4% and −3.4% in the plane and +2.3% along its normal", "values": {"electron_barrier_eV": 0.85, "hole_barrier_eV": 5.16, "work_of_separation_J_per_m2": 2.23, "shortest_distance_across_A": 2.04, "interface_dipole_eV": -1.5}, "standard_errors": {}, "definitions": {"electron_barrier_eV": "The substrate's conduction edge less the Fermi level.", "hole_barrier_eV": "The Fermi level less the substrate's valence edge.", "work_of_separation_J_per_m2": "The energy to part the interface into two relaxed slabs, with the film still strained.", "shortest_distance_across_A": "The shortest distance between an atom of the substrate and one of the film.", "interface_dipole_eV": "How far joining raises the film's levels against the substrate's, from where a common vacuum level puts them."}, "search": ["the learned potential PET-MAD, with D3's dispersion, relaxed 48 placings of 3 pairs of endings, and has a work of separation of 2.52 J/m² for this one", "HfO₂ ends, before relaxing and in one cell of its face, in O₂, Hf₂ at 0.9 Å, O₂ at 1.8 Å, O₂ at 2.3 Å", "Gd₂BiO₂ ends, before relaxing and in one cell of its face, in O, Gd at 0.3 Å, Gd at 1.6 Å, O at 1.9 Å", "the potential has no spin, and was given Y in place of Gd"], "other_endings": ["in the same DFT with Gd₂BiO₂ ending in Gd, O at 0.3 Å, Bi at 1.2 Å, O at 2.2 Å, which ranks 0.83 J/m² behind: electron barrier 1.42 eV, hole barrier 4.59 eV, dipole −1.24 eV and work of separation 1.51 J/m²", "in the same DFT with Gd₂BiO₂ ending in Bi, O at 0.9 Å, Gd at 1.2 Å, Gd at 2.5 Å, which ranks 0.96 J/m² behind: electron barrier 1.95 eV, hole barrier 4.06 eV, dipole −0.89 eV and work of separation 1.27 J/m²"], "bonding": "shortest distance across 2.04 Å (O–Hf, the film's atom first); contacts within 1.17 times their covalent radii and 0.7 Å of both atoms' shortest: O–Hf 6.3 per nm² at 2.04–2.73 Å, Gd–O 10.2 per nm² at 2.21–2.93 Å", "structure": {"cell_A": [[5.037, 5.214, 0.0], [-10.074, 5.214, 0.0], [0.0, 0.0, 48.0]], "symbols": "O O Hf Hf O O O O Hf Hf O O O O Hf Hf O O O O Hf Hf O O O O Hf Hf O O O O Hf Hf O O O O Hf Hf O O O O Hf Hf O O O O Hf Hf O O O O Hf Hf O O O O Hf Hf O O O O Hf Hf O O O O Hf Hf O O O O Hf Hf O O O O Hf Hf O O O O Hf Hf O O O O Hf Hf O O O O Hf Hf O O O O Hf Hf O O O O Hf Hf O O O O Hf Hf O O O O Hf Hf O O O O Hf Hf O O O O Hf Hf O O Bi O Gd Gd O Bi O Gd Gd O Bi O Gd Gd O Bi O Gd Gd O Bi O Gd Gd O Bi O Gd Gd O Bi O Gd Gd O Bi O Gd Gd O Bi O Gd Gd O Bi O Gd Gd O Bi O Gd Gd O Bi O Gd Gd O", "substrate_atoms": 144, "positions_from_the_learned_potential_A": [[-5.5, 4.41, 7.16], [-2.98, 8.63, 7.15], [-1.35, 8.16, 8.16], [-8.9, 4.88, 8.16], [-2.55, 6.41, 8.97], [-5.07, 6.62, 8.97], [-7.52, 3.92, 9.58], [-5.0, 3.9, 9.58], [-3.77, 7.59, 10.42], [-1.25, 5.45, 10.42], [-4.4, 5.87, 11.36], [-1.88, 7.16, 11.36], [-6.9, 4.57, 12.17], [-4.38, 8.46, 12.17], [-1.23, 8.0, 13.12], [-8.79, 5.03, 13.12], [-0.01, 6.46, 14.03], [-2.53, 6.58, 14.03], [-5.02, 9.19, 14.5], [-2.51, 9.06, 14.5], [-3.81, 7.64, 15.41], [-1.29, 5.4, 15.41], [-3.18, 5.86, 16.35], [-0.66, 7.18, 16.35], [-5.7, 4.57, 17.17], [-3.18, 8.47, 17.17], [-1.29, 8.0, 18.1], [-8.84, 5.03, 18.1], [-2.51, 6.46, 19.01], [-5.02, 6.58, 19.01], [-7.57, 3.97, 19.48], [-5.05, 3.85, 19.48], [-3.75, 7.64, 20.4], [-1.23, 5.4, 20.4], [-4.42, 5.89, 21.35], [-1.89, 7.15, 21.34], [-6.96, 4.56, 22.14], [-4.39, 8.49, 22.21], [-1.22, 8.05, 23.02], [-8.77, 5.04, 23.13], [0.03, 6.6, 24.14], [-2.48, 6.57, 23.92], [-5.01, 9.28, 24.62], [-2.42, 9.05, 24.58], [-3.76, 7.66, 25.36], [-1.33, 5.41, 25.19], [-2.91, 5.98, 26.31], [-0.34, 6.29, 26.76], [-5.5, 9.62, 7.16], [2.06, 3.42, 7.15], [-6.38, 8.16, 8.16], [1.17, 4.88, 8.16], [-7.59, 6.41, 8.97], [-0.03, 1.41, 8.97], [2.56, 3.92, 9.58], [-5.0, 9.11, 9.58], [1.27, 2.38, 10.42], [-6.28, 5.45, 10.42], [0.63, 0.66, 11.36], [-6.92, 7.16, 11.36], [3.17, 4.57, 12.17], [0.65, 3.25, 12.17], [-6.27, 8.0, 13.12], [1.29, 5.03, 13.12], [-5.05, 6.46, 14.03], [-7.57, 6.58, 14.03], [0.01, 3.97, 14.5], [2.53, 3.85, 14.5], [1.23, 2.42, 15.41], [-6.33, 5.4, 15.41], [-8.22, 5.86, 16.35], [-5.7, 7.18, 16.35], [4.37, 4.57, 17.17], [1.86, 3.25, 17.17], [-6.33, 8.0, 18.1], [1.23, 5.03, 18.1], [-7.54, 6.46, 19.01], [0.01, 1.36, 19.01], [2.51, 3.97, 19.48], [-5.05, 9.06, 19.48], [1.29, 2.42, 20.4], [-6.27, 5.4, 20.4], [0.6, 0.69, 21.43], [-6.95, 7.14, 21.41], [3.15, 4.54, 22.14], [0.62, 3.27, 22.2], [-6.25, 7.99, 23.11], [1.34, 5.0, 23.11], [-4.97, 6.51, 24.03], [-7.46, 6.44, 24.14], [0.08, 3.98, 24.73], [2.53, 3.75, 24.43], [1.41, 2.25, 25.48], [-6.1, 5.36, 25.51], [-7.68, 6.06, 26.71], [-5.38, 7.01, 26.41], [-0.46, 4.41, 7.16], [-2.98, 3.42, 7.15], [-1.35, 2.94, 8.16], [-3.86, 4.88, 8.16], [2.49, 6.41, 8.97], [-0.03, 6.62, 8.97], [-2.48, 3.92, 9.58], [0.04, 3.9, 9.58], [-3.77, 2.38, 10.42], [3.79, 5.45, 10.42], [0.63, 5.87, 11.36], [-1.88, 1.95, 11.36], [-1.86, 4.57, 12.17], [-4.38, 3.25, 12.17], [-1.23, 2.79, 13.12], [-3.75, 5.03, 13.12], [-0.01, 1.24, 14.03], [-2.53, 1.36, 14.03], [-5.02, 3.97, 14.5], [-2.51, 3.85, 14.5], [-3.81, 2.42, 15.41], [3.75, 5.4, 15.41], [1.86, 5.86, 16.35], [-0.66, 1.96, 16.35], [-0.66, 4.57, 17.17], [-3.18, 3.25, 17.17], [-1.29, 2.79, 18.1], [-3.81, 5.03, 18.1], [2.53, 6.46, 19.01], [0.01, 6.58, 19.01], [-2.53, 3.97, 19.48], [-0.01, 3.85, 19.48], [-3.75, 2.42, 20.4], [3.81, 5.4, 20.4], [0.62, 5.89, 21.42], [-1.9, 1.94, 21.41], [-1.83, 4.55, 22.22], [-4.4, 3.29, 22.09], [-1.2, 2.75, 23.11], [-3.73, 5.05, 23.01], [0.1, 1.35, 24.13], [2.57, 6.46, 24.08], [-5.01, 4.04, 24.29], [-2.52, 3.79, 24.57], [-4.0, 2.61, 25.52], [3.7, 5.54, 25.49], [-2.71, 1.59, 26.67], [-0.14, 1.55, 26.68], [-3.33, 9.17, 40.85], [-5.09, 5.99, 40.71], [-6.31, 7.73, 40.44], [0.98, 1.29, 38.99], [-6.9, 6.63, 38.68], [-3.7, 8.47, 37.81], [1.22, 1.75, 36.81], [-6.67, 7.06, 36.49], [-9.58, 5.55, 35.25], [-7.4, 5.68, 34.93], [-4.19, 7.59, 33.99], [0.7, 0.81, 33.04], [-7.2, 6.15, 32.73], [-5.07, 9.86, 31.47], [-7.95, 4.74, 31.06], [-4.67, 6.48, 30.27], [-4.98, 10.17, 29.13], [-7.85, 5.03, 28.74], [-5.68, 8.35, 28.06], [-3.47, 8.52, 27.31], [3.39, 5.69, 40.85], [1.63, 2.51, 40.71], [0.4, 4.26, 40.44], [-2.38, 3.03, 38.99], [-0.18, 3.15, 38.68], [3.02, 5.0, 37.81], [-2.14, 3.49, 36.81], [0.04, 3.59, 36.49], [-2.87, 2.07, 35.25], [-0.69, 2.2, 34.93], [2.52, 4.11, 33.99], [-2.66, 2.55, 33.04], [-0.48, 2.68, 32.73], [1.66, 6.36, 31.5], [-1.21, 1.24, 31.08], [1.86, 3.03, 30.18], [1.84, 6.82, 29.25], [-0.97, 1.7, 28.85], [1.22, 5.26, 27.93], [2.89, 4.24, 26.91], [0.03, 7.43, 40.85], [-1.73, 4.25, 40.71], [-2.96, 5.99, 40.44], [-5.74, 4.77, 38.99], [-3.54, 4.89, 38.68], [-0.34, 6.73, 37.81], [-5.5, 5.22, 36.81], [-3.32, 5.32, 36.49], [-6.22, 3.81, 35.25], [-4.04, 3.94, 34.93], [-0.84, 5.85, 33.99], [-6.02, 4.29, 33.04], [-3.84, 4.41, 32.73], [-1.73, 8.14, 31.5], [-4.57, 2.98, 31.15], [-1.2, 4.7, 30.15], [-1.42, 8.54, 29.24], [-4.3, 3.57, 29.03], [-2.22, 6.86, 28.13], [-4.96, 3.89, 26.8]], "relaxed_positions_A": [[-5.5, 4.41, 7.16], [-2.98, 8.63, 7.15], [-1.35, 8.16, 8.16], [-8.9, 4.88, 8.16], [-2.55, 6.41, 8.97], [-5.07, 6.62, 8.97], [-7.52, 3.92, 9.58], [-5.0, 3.9, 9.58], [-3.77, 7.59, 10.42], [-1.25, 5.45, 10.42], [-4.4, 5.87, 11.36], [-1.88, 7.16, 11.36], [-6.9, 4.57, 12.17], [-4.38, 8.46, 12.17], [-1.23, 8.0, 13.12], [-8.79, 5.03, 13.12], [-0.01, 6.46, 14.03], [-2.53, 6.58, 14.03], [-5.02, 9.19, 14.5], [-2.51, 9.06, 14.5], [-3.81, 7.64, 15.41], [-1.29, 5.4, 15.41], [-3.18, 5.86, 16.35], [-0.66, 7.18, 16.35], [-5.7, 4.57, 17.17], [-3.18, 8.47, 17.17], [-1.29, 8.0, 18.1], [-8.84, 5.03, 18.1], [-2.51, 6.46, 19.01], [-5.02, 6.58, 19.01], [-7.57, 3.97, 19.48], [-5.05, 3.85, 19.48], [-3.75, 7.64, 20.4], [-1.23, 5.4, 20.4], [-4.38, 5.87, 21.31], [-1.86, 7.18, 21.29], [-6.94, 4.57, 22.12], [-4.35, 8.48, 22.18], [-1.23, 8.06, 23.01], [-8.77, 5.05, 23.14], [0.03, 6.6, 24.09], [-2.47, 6.57, 23.88], [-5.04, 9.28, 24.55], [-2.44, 9.06, 24.52], [-3.77, 7.68, 25.38], [-1.34, 5.42, 25.17], [-2.97, 5.98, 26.25], [-0.35, 6.34, 26.7], [-5.5, 9.62, 7.16], [2.06, 3.42, 7.15], [-6.38, 8.16, 8.16], [1.17, 4.88, 8.16], [-7.59, 6.41, 8.97], [-0.03, 1.41, 8.97], [2.56, 3.92, 9.58], [-5.0, 9.11, 9.58], [1.27, 2.38, 10.42], [-6.28, 5.45, 10.42], [0.63, 0.66, 11.36], [-6.92, 7.16, 11.36], [3.17, 4.57, 12.17], [0.65, 3.25, 12.17], [-6.27, 8.0, 13.12], [1.29, 5.03, 13.12], [-5.05, 6.46, 14.03], [-7.57, 6.58, 14.03], [0.01, 3.97, 14.5], [2.53, 3.85, 14.5], [1.23, 2.42, 15.41], [-6.33, 5.4, 15.41], [-8.22, 5.86, 16.35], [-5.7, 7.18, 16.35], [4.37, 4.57, 17.17], [1.86, 3.25, 17.17], [-6.33, 8.0, 18.1], [1.23, 5.03, 18.1], [-7.54, 6.46, 19.01], [0.01, 1.36, 19.01], [2.51, 3.97, 19.48], [-5.05, 9.06, 19.48], [1.29, 2.42, 20.4], [-6.27, 5.4, 20.4], [0.63, 0.67, 21.38], [-6.91, 7.16, 21.37], [3.17, 4.54, 22.11], [0.63, 3.26, 22.15], [-6.24, 7.99, 23.12], [1.33, 4.99, 23.11], [-4.96, 6.5, 23.98], [-7.45, 6.45, 24.11], [0.04, 3.99, 24.6], [2.5, 3.74, 24.38], [1.44, 2.23, 25.52], [-6.09, 5.36, 25.52], [-7.7, 6.0, 26.65], [-5.47, 7.08, 26.32], [-0.46, 4.41, 7.16], [-2.98, 3.42, 7.15], [-1.35, 2.94, 8.16], [-3.86, 4.88, 8.16], [2.49, 6.41, 8.97], [-0.03, 6.62, 8.97], [-2.48, 3.92, 9.58], [0.04, 3.9, 9.58], [-3.77, 2.38, 10.42], [3.79, 5.45, 10.42], [0.63, 5.87, 11.36], [-1.88, 1.95, 11.36], [-1.86, 4.57, 12.17], [-4.38, 3.25, 12.17], [-1.23, 2.79, 13.12], [-3.75, 5.03, 13.12], [-0.01, 1.24, 14.03], [-2.53, 1.36, 14.03], [-5.02, 3.97, 14.5], [-2.51, 3.85, 14.5], [-3.81, 2.42, 15.41], [3.75, 5.4, 15.41], [1.86, 5.86, 16.35], [-0.66, 1.96, 16.35], [-0.66, 4.57, 17.17], [-3.18, 3.25, 17.17], [-1.29, 2.79, 18.1], [-3.81, 5.03, 18.1], [2.53, 6.46, 19.01], [0.01, 6.58, 19.01], [-2.53, 3.97, 19.48], [-0.01, 3.85, 19.48], [-3.75, 2.42, 20.4], [3.81, 5.4, 20.4], [0.64, 5.87, 21.37], [-1.87, 1.96, 21.36], [-1.81, 4.56, 22.2], [-4.38, 3.28, 22.08], [-1.2, 2.75, 23.12], [-3.73, 5.04, 23.02], [0.11, 1.36, 24.11], [2.59, 6.45, 24.01], [-5.03, 4.03, 24.26], [-2.54, 3.78, 24.54], [-4.05, 2.6, 25.54], [3.67, 5.56, 25.5], [-2.73, 1.57, 26.61], [-0.15, 1.55, 26.64], [-3.31, 9.18, 40.88], [-5.07, 6.0, 40.74], [-6.3, 7.74, 40.48], [1.0, 1.3, 39.02], [-6.88, 6.64, 38.72], [-3.68, 8.48, 37.84], [1.24, 1.76, 36.85], [-6.65, 7.07, 36.52], [-9.56, 5.56, 35.29], [-7.38, 5.69, 34.97], [-4.18, 7.6, 34.03], [0.71, 0.82, 33.08], [-7.18, 6.16, 32.76], [-5.09, 9.81, 31.51], [-7.95, 4.72, 31.09], [-4.68, 6.52, 30.34], [-4.99, 10.19, 29.13], [-7.84, 5.05, 28.79], [-5.73, 8.34, 28.12], [-3.5, 8.53, 27.26], [3.41, 5.7, 40.88], [1.64, 2.52, 40.74], [0.42, 4.27, 40.48], [-2.36, 3.04, 39.02], [-0.16, 3.16, 38.72], [3.04, 5.01, 37.84], [-2.12, 3.5, 36.85], [0.06, 3.6, 36.52], [-2.85, 2.08, 35.29], [-0.67, 2.21, 34.97], [2.54, 4.12, 34.03], [-2.64, 2.56, 33.08], [-0.46, 2.69, 32.76], [1.64, 6.32, 31.53], [-1.21, 1.24, 31.12], [1.91, 2.99, 30.16], [1.85, 6.83, 29.25], [-0.93, 1.77, 28.92], [1.17, 5.23, 27.98], [2.82, 4.19, 26.84], [0.05, 7.44, 40.88], [-1.71, 4.26, 40.74], [-2.94, 6.01, 40.48], [-5.72, 4.78, 39.02], [-3.52, 4.9, 38.72], [-0.32, 6.75, 37.84], [-5.48, 5.24, 36.85], [-3.3, 5.34, 36.52], [-6.21, 3.82, 35.29], [-4.03, 3.95, 34.97], [-0.82, 5.86, 34.03], [-6.0, 4.3, 33.08], [-3.82, 4.43, 32.76], [-1.74, 8.1, 31.54], [-4.56, 2.97, 31.17], [-1.29, 4.73, 30.14], [-1.43, 8.54, 29.25], [-4.28, 3.62, 29.08], [-2.26, 6.83, 28.17], [-5.01, 3.92, 26.77]], "largest_force_eV_per_A": 0.018}, "notes_on_the_results": {"known_limit": "The crystals have begun to react or mix, which the values include, where atoms have lost at least half of their shortest bonds to their own crystal and are bonded to the other: 1 O of Gd₂BiO₂ (from Gd to Hf). Against measurements of liquid metals on crystals with a gap, this method's works of separation did worse than predicting no change. They are those of ideal, clean faces, and can be many times the measured ones, above all on diamond, SiC and nitrides. Where our DFT code holds a lanthanide's 4f shell in the core, it uses pslibrary's PAW files with an added f projector. That projector was set by agreement with VASP, so a repeat in VASP isn't wholly independent. Where a line on other endings gives only their values, their warnings weren't printed. Such an ending may have a field, charge in its bands, next to no gap or rearranged atoms, as about half of those in a test of junctions did.", "warnings": ["The interface has rearranged, moving an atom of O in Gd₂BiO₂ by 1.9 Å. The work includes that, and another search could end elsewhere."]}, "run_times": ["structure search with the learned potential PET-MAD and D3 (204 atoms): 646 s on 16 vCPUs (AMD EPYC).", "r²SCAN+rVV10 potentials and edges of a bulk crystal in our DFT code (24 atoms): 12 s on 16 vCPUs (Intel Xeon).", "HSE06 band edges of a bulk crystal in our DFT code (24 atoms): 25 s on 60 vCPUs (AMD EPYC).", "r²SCAN+rVV10 relaxation of a slab in our DFT code, 11 runs (60 to 204 atoms): 176 to 7,616 s each on 16 vCPUs (AMD EPYC, Intel Xeon).", "r²SCAN+rVV10 single point of a slab in our DFT code, 3 runs (204 atoms): 1,584 to 4,580 s each on 60 vCPUs (AMD EPYC).", "r²SCAN+rVV10 relaxation of a slab in our DFT code (144 atoms): 128 s on 16 vCPUs (AMD EPYC).", "r²SCAN+rVV10 single point of a slab in our DFT code (144 atoms): 332 s on 16 vCPUs (AMD EPYC).", "r²SCAN+rVV10 single point of a slab in our DFT code, 3 runs (60 atoms): 199 to 225 s each on 16 vCPUs (AMD EPYC)."]}